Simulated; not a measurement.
{"formula": "Cs2Tl12O7", "space_group": "P-3", "property": "Bader charges", "method": {"name": "r²SCAN+rVV10, with Bader's analysis of the density", "program": "our DFT code", "known_error": "In our tests on over 100 crystals, our DFT code's and VASP's mean charges of an element differed by 0.01 e in the median, and by about 0.3 e at most, in perchlorates, where our DFT code's match a calculation with all the electrons."}, "notes": ["A Bader charge is not an oxidation state: in a salt it's usually smaller, and in an alloy it also counts how the atoms share the space.", "Our own script averages the atoms' charges, and gives any maximum of the density on a bond between two like atoms of a non-metal or metalloid to those atoms.", "The values leave out spin–orbit coupling.", "The remaining notes are on the crystal's structure and ground state.", "The gap in r²SCAN+rVV10 is typically 20 to 30% too narrow, by our tests."], "structure": {"cell": {"a": 9.392, "c": 6.773}, "sites": [["Cs", "2d", "1/3", "2/3", 0.305], ["Tl", "6g", 0.0464, 0.232, 0.226], ["Tl", "6g", 0.1037, 0.4758, 0.7966], ["O", "1a", 0, 0, 0], ["O", "6g", 0.1292, 0.7136, -0.0012]], "relaxed_in": "r²SCAN+rVV10", "starting_structure": "a guess, made by putting other elements into another crystal's structure, and relaxing or resizing it with learned potentials"}, "values": {"mean_charges_e": {"Cs": 0.77, "Tl": 0.57, "O": -1.2}, "mean_basin_volumes_Å3": {"Cs": 33.2, "Tl": 29.7, "O": 13.5}}, "ground_state": {"method": "r²SCAN+rVV10", "program": "our DFT code", "energy_above_hull_meV_per_atom": 0, "magnetic_order": "none"}, "run_times": {"this_property": ["Our DFT code, r²SCAN+rVV10 single point with Bader charges (21 atoms, 96 k-points): 27 s on 16 vCPUs (Intel Xeon)."]}}